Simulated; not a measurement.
{"material": "R-3m Bi(0001) on Fm-3m CeO₂(111)", "family": "metals on semiconductors and insulators", "design": {"substrate": "CeO2", "film": "Bi", "fit": 1}, "method": "One abrupt interface between two stoichiometric slabs in vacuum, at 0 K, with the film strained to the substrate. Indices are on the axes of each space group's standard setting. Each crystal was relaxed beforehand in r²SCAN+rVV10 in VASP. The learned potential PET-MAD ranked its faces and endings, and with D3 chose the arrangement, and but for magnetic metals and some other magnets set the film's thinning and inner displacements and each slab's far face, which DFT holds as they are. r²SCAN+rVV10 in our DFT code (PAW, 480 eV, dipole correction) relaxed up to 6 Å on each side of the interface, and the same atoms of each slab alone, for up to three pairs of endings. The values are those of the pair with the highest work of separation less the cost of its two cuts, which is the potential's less what the bare slabs gain in DFT. Band edges are those of the unstrained bulk crystals in HSE06, plus any spin–orbit shift from r²SCAN in VASP, lined up by the atoms' potentials in each slab's middle, and followed to the interface along any field there.", "check_against_measurements": {"summary": "The barriers were compared with published measurements on 249 pairs, whatever face was measured and with a pair's two barriers related by its measured gap, and were 0.45 eV off for electrons and 0.53 for holes (root mean square), with the largest misses on wide gaps. Their differences between two substrates under one metal beat predicting none, though for electrons only narrowly without the gaps of over 5 eV, but those between two metals on one substrate didn't: they were 0.44 eV off against 0.38, though 70% of those measured at 0.2 eV or more had the right sign. The works were compared with those of 62 pairs, mostly from liquid drops on ceramics or glass and then raised by 28% (the median by which the solid metals' calculated surface energies exceed their liquids' measured surface tensions), and were 0.76 J/m² too high on average, most of all on nitrides, SiC and diamond, and their differences were worse than predicting none (1.04 against 0.54 J/m²). The dipole is unchecked. Where two metals' barriers were calculated to differ by 0.65 eV or more, the measured difference was typically a third of that, so a ranking of metals is the calculation's, and may not hold in real contacts. The 25 electron barriers that were calculated at 0.6 eV or less, with 1.5 eV or more for holes, were 0.5 eV too low on average. About a fifth of the library was added after this comparison: most of its magnets, ordered alloys and semimetals, every crystal of over 24 atoms, and those with Pr, Nd or a noble gas. Eleven electron barriers with those metals, seven of them Cr's, were then 0.77 eV off, or 0.43 without Cr on BN, which was 2.2 eV too low. Three more were stopped unfinished.", "properties": {"electron barrier": {"bar": "missed, with an error in a change of substrate of 0.63 eV, against a bar of 0.40 and 1.31 for predicting no change", "least_change_taken_as_resolved": "0.65 eV"}, "hole barrier": {"bar": "missed, with an error in a change of substrate of 0.80 eV, against a bar of 0.40 and 1.71 for predicting no change", "least_change_taken_as_resolved": "0.8 eV"}}, "failed": {"a barrier's change between two metals on one substrate": "an error of 0.44 eV, against a bar of 0.40 and 0.38 for predicting no change", "work of separation": "an error in a change of 1.04 J/m², against a bar of 0.45 and 0.54 for predicting no change"}}, "known_limit": "Against measurements of liquid metals on crystals with a gap, this method's works of separation did worse than predicting no change. They are those of ideal, clean faces, and can be many times the measured ones, above all on diamond, SiC and nitrides.", "warnings": ["Nothing tests how far the two crystals would react in time, or whether this interface could be grown. Other faces, endings or oxygen contents can give very different values."], "caution": "Some of these results are doubtful; see the notes after them.", "substrate": {"formula": "CeO2", "space_group": "Fm-3m", "lattice_lengths_A": [5.422, 5.422, 5.422], "face": "(111)", "cells_in_the_ending": 1, "outer_planes_before_relaxing": "O, Ce at 0.8 Å, O at 1.6 Å", "on_the_relaxed_bare_face": "each element's outermost atom lies at a depth of 0.0 Å for O and 0.8 Å for Ce", "hse06_gap_eV": 3.48, "r2scan_rvv10_gap_without_spin_orbit_coupling_eV": 2.23, "spin_orbit_coupling_included": true, "bare_ionisation_energy_eV": 7.22, "bare_electron_affinity_eV": 3.74}, "film": {"formula": "Bi", "space_group": "R-3m", "lattice_lengths_A": [4.524, 4.524, 12.052], "face": "(0001)", "cells_in_the_ending": 1, "outer_planes_before_relaxing": "Bi, Bi at 1.6 Å", "note": "The lattice lengths are the unstrained crystal's, and the bare levels the strained film's.", "bare_work_function_eV": 3.95}, "fit": "3 cells of Bi(0001) on 4 of CeO₂(111), with [1-100] along [10-1], in 50.9 Å² and 90 atoms; the film is strained by −2.1% and −2.1% in the plane and +3.2% along its normal", "values": {"electron_barrier_eV": 0.77, "hole_barrier_eV": 2.71, "work_of_separation_J_per_m2": 0.4, "shortest_distance_across_A": 2.94, "interface_dipole_eV": -0.56}, "standard_errors": {}, "definitions": {"electron_barrier_eV": "The substrate's conduction edge less the Fermi level.", "hole_barrier_eV": "The Fermi level less the substrate's valence edge.", "work_of_separation_J_per_m2": "The energy to part the interface into two relaxed slabs, with the film still strained.", "shortest_distance_across_A": "The shortest distance between an atom of the substrate and one of the film.", "interface_dipole_eV": "How far joining raises the film's levels against the substrate's, from where a common vacuum level puts them."}, "search": ["the learned potential PET-MAD, with D3's dispersion, relaxed 32 placings, and has a work of separation of 0.54 J/m² for this one", "CeO₂ ends, before relaxing and in one cell of its face, in O, Ce at 0.8 Å, O at 1.6 Å", "Bi ends, before relaxing and in one cell of its face, in Bi, Bi at 1.6 Å"], "other_endings": [], "bonding": "shortest distance across 2.94 Å (Bi–O, the film's atom first); contacts within 1.17 times their covalent radii and 0.7 Å of both atoms' shortest: Bi–Ce 5.9 per nm² at 3.61–3.63 Å", "structure": {"cell_A": [[7.668, 0.0, 0.0], [-3.834, 6.641, 0.0], [0.0, 0.0, 43.2]], "symbols": "O Ce O O Ce O O Ce O O Ce O O Ce O O Ce O O Ce O O Ce O O Ce O O Ce O O Ce O O Ce O O Ce O O Ce O O Ce O O Ce O O Ce O O Ce O O Ce O O Ce O O Ce O O Ce O O Ce O O Ce O Bi Bi Bi Bi Bi Bi Bi Bi Bi Bi Bi Bi Bi Bi Bi Bi Bi Bi", "substrate_atoms": 72, "positions_from_the_learned_potential_A": [[0.0, 0.0, 6.72], [1.92, 1.11, 7.47], [0.0, 2.21, 8.27], [1.92, 1.11, 9.79], [-0.0, 2.22, 10.59], [3.83, 6.64, 11.36], [0.0, 2.21, 12.92], [-0.0, 0.0, 13.71], [1.92, 1.11, 14.49], [-0.0, 0.0, 16.05], [1.92, 1.11, 16.84], [0.0, 2.21, 17.62], [1.92, 1.11, 19.19], [0.01, 2.21, 19.95], [3.83, 6.64, 20.75], [0.03, 2.21, 22.3], [3.83, 6.64, 23.07], [1.93, 1.04, 23.92], [-1.91, 3.32, 6.72], [0.0, 4.43, 7.47], [-1.92, 5.54, 8.27], [0.0, 4.43, 9.79], [-1.92, 5.54, 10.59], [5.75, 3.32, 11.36], [-1.92, 5.53, 12.92], [5.75, 3.32, 13.71], [0.0, 4.43, 14.49], [5.75, 3.32, 16.05], [0.0, 4.43, 16.84], [-1.92, 5.53, 17.62], [-0.0, 4.43, 19.19], [-1.92, 5.53, 19.95], [5.76, 3.3, 20.76], [-1.94, 5.51, 22.3], [-1.89, 3.29, 23.07], [-0.01, 4.42, 23.86], [3.84, 0.0, 6.72], [5.75, 1.11, 7.47], [3.84, 2.21, 8.27], [5.75, 1.11, 9.79], [3.83, 2.22, 10.59], [0.0, 6.64, 11.36], [3.83, 2.21, 12.92], [3.83, 0.0, 13.71], [5.75, 1.11, 14.49], [3.83, 0.0, 16.05], [5.75, 1.11, 16.84], [3.83, 2.21, 17.62], [5.75, 1.1, 19.19], [3.83, 2.21, 19.95], [-0.02, 6.64, 20.77], [3.83, 2.22, 22.31], [-0.04, 6.63, 23.07], [5.79, 1.15, 23.91], [1.92, 3.32, 6.72], [3.84, 4.43, 7.47], [1.92, 5.54, 8.27], [3.84, 4.43, 9.79], [1.92, 5.54, 10.59], [1.92, 3.32, 11.36], [1.92, 5.53, 12.92], [1.92, 3.32, 13.71], [3.83, 4.43, 14.49], [1.92, 3.32, 16.05], [3.83, 4.43, 16.84], [1.92, 5.53, 17.62], [3.84, 4.42, 19.19], [1.92, 5.54, 19.95], [1.92, 3.33, 20.76], [1.91, 5.56, 22.29], [1.92, 3.35, 23.07], [3.76, 4.44, 23.93], [6.34, 2.21, 36.48], [3.78, 2.21, 34.84], [5.07, 4.43, 32.25], [6.34, 2.22, 30.61], [7.64, 0.01, 27.79], [-2.48, 4.39, 26.33], [2.51, 4.43, 36.48], [-0.05, 4.43, 34.84], [5.07, 0.0, 32.25], [2.5, 4.42, 30.6], [3.81, 2.22, 27.91], [1.15, 6.57, 26.34], [-1.33, 6.64, 36.48], [3.78, 6.64, 34.84], [1.23, 2.21, 32.25], [-1.33, 6.64, 30.61], [-0.04, 4.44, 28.16], [1.23, 2.34, 26.34]], "relaxed_positions_A": [[0.0, 0.0, 6.72], [1.92, 1.11, 7.47], [0.0, 2.21, 8.27], [1.92, 1.11, 9.79], [-0.0, 2.22, 10.59], [3.83, 6.64, 11.36], [0.0, 2.21, 12.92], [0.0, 0.0, 13.71], [1.92, 1.11, 14.49], [0.0, 0.0, 16.05], [1.92, 1.11, 16.84], [0.0, 2.21, 17.62], [1.92, 1.11, 19.19], [0.0, 2.21, 19.96], [3.83, 6.64, 20.77], [0.02, 2.21, 22.3], [3.83, 6.64, 23.07], [1.94, 1.05, 23.89], [-1.91, 3.32, 6.72], [0.0, 4.43, 7.47], [-1.92, 5.54, 8.27], [0.0, 4.43, 9.79], [-1.92, 5.54, 10.59], [5.75, 3.32, 11.36], [-1.92, 5.53, 12.92], [5.75, 3.32, 13.71], [0.0, 4.43, 14.49], [5.75, 3.32, 16.05], [0.0, 4.43, 16.84], [-1.92, 5.53, 17.62], [-0.0, 4.43, 19.19], [-1.92, 5.53, 19.96], [5.76, 3.31, 20.77], [-1.94, 5.52, 22.3], [-1.9, 3.31, 23.06], [-0.0, 4.43, 23.85], [3.84, 0.0, 6.72], [5.75, 1.11, 7.47], [3.84, 2.21, 8.27], [5.75, 1.11, 9.79], [3.83, 2.22, 10.59], [0.0, 6.64, 11.36], [3.83, 2.21, 12.92], [3.83, 0.0, 13.71], [5.75, 1.11, 14.49], [3.83, 0.0, 16.05], [5.75, 1.11, 16.84], [3.83, 2.21, 17.62], [5.75, 1.1, 19.19], [3.83, 2.21, 19.97], [-0.01, 6.64, 20.77], [3.83, 2.21, 22.3], [-0.02, 6.63, 23.07], [5.79, 1.15, 23.89], [1.92, 3.32, 6.72], [3.84, 4.43, 7.47], [1.92, 5.54, 8.27], [3.84, 4.43, 9.79], [1.92, 5.54, 10.59], [1.92, 3.32, 11.36], [1.92, 5.53, 12.92], [1.92, 3.32, 13.71], [3.83, 4.43, 14.49], [1.92, 3.32, 16.05], [3.83, 4.43, 16.84], [1.92, 5.53, 17.62], [3.84, 4.43, 19.19], [1.92, 5.54, 19.96], [1.92, 3.33, 20.77], [1.91, 5.56, 22.3], [1.92, 3.34, 23.07], [3.77, 4.44, 23.89], [6.35, 2.22, 36.56], [3.79, 2.21, 34.91], [5.08, 4.43, 32.33], [6.35, 2.22, 30.68], [7.63, -0.0, 27.99], [-2.48, 4.39, 26.47], [2.52, 4.43, 36.56], [-0.04, 4.43, 34.91], [5.08, 0.0, 32.33], [2.52, 4.43, 30.68], [3.8, 2.21, 28.09], [1.16, 6.56, 26.48], [-1.32, 6.64, 36.56], [3.79, 6.64, 34.91], [1.24, 2.22, 32.33], [-1.31, 6.65, 30.68], [-0.04, 4.43, 28.3], [1.21, 2.33, 26.48]], "largest_force_eV_per_A": 0.027}, "notes_on_the_results": {"warnings": ["Bi has few states at its Fermi level, which its faces, strain or doping can therefore move, and it's calculated without spin–orbit coupling."]}, "run_times": ["structure search with the learned potential PET-MAD and D3 (90 atoms): 176 s on 16 vCPUs (AMD EPYC).", "r²SCAN+rVV10 potentials and edges of a bulk crystal in our DFT code (3 atoms): 14 s on 16 vCPUs (AMD EPYC).", "HSE06 band edges of a bulk crystal in our DFT code (3 atoms): 74 s on 16 vCPUs (AMD EPYC).", "r²SCAN+rVV10 relaxation of a slab in our DFT code, 2 runs (72 to 90 atoms): 618 to 2,649 s each on 16 vCPUs (AMD EPYC).", "r²SCAN+rVV10 single point of a slab in our DFT code, 2 runs (72 to 90 atoms): 464 to 2,216 s each on 60 vCPUs (AMD EPYC).", "r²SCAN+rVV10 relaxation of a slab in our DFT code (18 atoms): 53 s on 16 vCPUs (Intel Xeon).", "r²SCAN+rVV10 single point of a slab in our DFT code (18 atoms): 71 s on 16 vCPUs (AMD EPYC)."]}